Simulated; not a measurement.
{"title": "Diffusion of Ir through C49 TiSi₂, as an interstitial", "series": ["Guests in C49 TiSi₂, between the sites", "Ir in silicides, between the sites"], "method": "Plane-wave PAW DFT in our DFT code, in a neutral periodic cell of the ideal crystal, of fixed size, at 0 K, with no zero-point energy or spin–orbit coupling. The learned potentials PET-MAD-S 1.6 and PET-OMat-S 1.0 proposed starting structures, and give none of the values. r²SCAN relaxed them with quicker settings: a 2×2×2 k-mesh, a smearing of 0.2 eV, coarser grids, larger cores for a host's late metals, and plane waves that fade out around 390 eV. r²SCAN's energies are single points at those structures, on a 5×5×5 mesh (interpolated from a coarser one) with that cutoff at 570 eV and a search for lower electronic and magnetic states, and are extrapolated from a smearing of 0.1 eV to none. PBEsol, RPBE and optB86b-vdW gave single points on the coarse mesh, with spin only where r²SCAN has moments and with those structures stretched to each one's own lattice, and take r²SCAN's correction for the mesh.", "search": "As the barrier was high, each potential led a search of its own. In the one that is kept, the potential found 15 forms and tried 82 paths between them. Over both, r²SCAN made 59 relaxations, screened the saddles that could matter by single points, and made 35 climbing-image elastic bands, from bent starts. No saddle's vibrations were calculated. The search lets the guest push out a host atom that stays near, but adds no other defect to the ideal crystal. This is diffusion through the perfect lattice, while in a real film grain boundaries are often much faster.", "definitions": "The migration barrier is the highest saddle of the lowest path found on which the guest can travel without end, over the defect's lowest form. The highest saddle over the guest's own element is the solution energy plus the barrier. The guest comes from face-centred cubic Ir. A relaxation volume is by how much the defect would swell the crystal at a fixed shape (which the bulk modulus also assumes), and directions are on the conventional cell's three axes.", "known_errors": "Interstitials' barriers in compounds haven't been checked against measurements. In tests, a final mesh 1.6 times as dense moved 9 barriers by 0.01 eV on average (0.4% of their size, and 0.03 eV at most), and 21 vacancies' formation energies by 0.03 eV on average (1.4% of their size, and 0.13 eV at most). Cells of twice the size moved 14 barriers by 0.09 eV on average (3.0% of their size, and 0.39 eV at most), and 12 vacancies' formation energies by 0.07 eV on average (2.3% of their size, and 0.29 eV at most). VASP in our DFT code's place moved 7 barriers by 0.01 eV on average (0.3% of their size, and 0.02 eV at most), and 4 vacancies' formation energies by 0.01 eV on average (0.3% of their size, and 0.02 eV at most). The search can miss a lower path or form. Of 53 routes that a test searched again, twice as hard and with other potentials, 4 ended with a saddle or a resting form over 0.1 eV lower, and 2 with one that much higher, by up to 23% of the barrier. ", "host": {"name": "C49 TiSi₂", "structure": "ZrSi₂ type (C49)", "space_group": "Cmcm (63)", "r²SCAN lattice constants, Å": [3.527, 13.514, 3.565], "r²SCAN bulk modulus, GPa": 139, "supercell": "120 sites, at least 13.2 Å from their images", "formation energy, eV per atom": {"r²SCAN": -0.55, "PBEsol": -0.67, "RPBE": -0.52, "optB86b-vdW": -0.57}, "r²SCAN mean Bader charges, e": {"Ti": 1.25, "Si": -0.62}, "r²SCAN chemical potentials, in eV from the pure elements'": {"Ti-rich (where Si vacancies cost nothing)": {"Ti": -0.25, "Si": -0.7}, "Si-rich": {"Ti": -1.66, "Si": 0.0}}}, "values": {"migration barrier, eV": {"r²SCAN": 3.31, "PBEsol": 3.17, "RPBE": 3.07, "optB86b-vdW": 3.12}, "solution energy, eV": {"r²SCAN": 0.57, "PBEsol": 1.0, "RPBE": 0.56, "optB86b-vdW": 0.82}, "highest saddle over the guest's own element, eV": {"r²SCAN": 3.88, "PBEsol": 4.17, "RPBE": 3.63, "optB86b-vdW": 3.95}, "directions": "That barrier is for travel within the (0 1 0) plane or any equivalent.", "migration barrier in all three dimensions (an upper bound), eV": {"r²SCAN": 4.54, "PBEsol": 4.27, "RPBE": 4.09, "optB86b-vdW": 4.05}, "agreement": "r²SCAN, PBEsol, RPBE and optB86b-vdW put the migration barrier from 3.07 to 3.31 eV, a spread of 7% of r²SCAN's value."}, "rates": {"about": "Each is log₁₀ of a rate in s⁻¹, as ν exp(−E/kT) with that functional's energy. ν is 5.1 THz, the frequency in a sine-shaped well of the limiting hop's r²SCAN height, length and mass. That leaves out the entropy and the number of equivalent hops, which can add two or more decades, and an error of 0.1 eV is 0.75 decades at 400 °C.", "one interstitial's passages over the highest saddle": {"100 °C": {"r²SCAN": -32.0, "PBEsol": -30.1, "RPBE": -28.7, "optB86b-vdW": -29.5}, "400 °C": {"r²SCAN": -12.1, "PBEsol": -11.0, "RPBE": -10.3, "optB86b-vdW": -10.7}, "800 °C": {"r²SCAN": -2.9, "PBEsol": -2.2, "RPBE": -1.7, "optB86b-vdW": -2.0}}}, "the lowest form, in r²SCAN": {"form": "The guest lies off the sites, 1.88 Å from the nearest.", "guest's nearest atoms' distances, Å": {"Si": [2.22, 2.25, 2.25, 2.26, 2.26], "Ti": [2.8, 2.87, 2.87, 2.87, 2.87]}, "guest's Bader charge, e": -3.6, "guest's Bader volume, Å³": 24.2, "guest's moment, μB": 0.0, "relaxation volume, Å³": 26.8, "atoms around the guest (x y z from it, Å)": "Si 0.00 2.22 0.00; Si 2.12 -0.75 0.00; Si -2.12 -0.75 0.00; Si 0.00 -0.79 -2.12; Si 0.00 -0.79 2.12; Ti 0.00 -2.80 0.00; Ti 1.79 1.28 1.84; Ti 1.79 1.28 -1.84; Ti -1.79 1.28 -1.84; Ti -1.79 1.28 1.84"}, "the highest saddle, in r²SCAN": {"on a hop in which": "an atom of Si moves 1.87 Å and an atom of Si moves 1.84 Å", "guest's nearest atoms' distances, Å": {"Si": [2.27, 2.29, 2.37, 2.47, 2.56, 2.64], "Ti": [2.69, 2.71, 2.81, 2.93]}, "guest's moment, μB": 0.0, "relaxation volume, Å³": 26.7, "atoms around the guest (x y z from it, Å)": "Si -2.08 0.61 0.68; Si -0.78 -0.80 2.00; Si 1.61 -0.12 -1.74; Si 1.65 -0.09 1.84; Si -1.88 -0.13 -1.74; Si 1.46 2.20 0.10; Ti -0.26 1.99 -1.80; Ti 1.61 -2.18 0.12; Ti -0.25 1.95 2.01; Ti -2.00 -2.14 0.11; Si -0.19 -2.59 -1.66; Si 3.36 -0.11 0.08; Si -1.97 2.82 0.09"}, "path": {"about": "Energies here are r²SCAN's with the quicker settings, over form A, which is the lowest with the final ones. These hops can be repeated without end, and each round advances the guest by 3.57 Å along [0 0 1] on average.", "forms": {"A": {"energy, eV": 0.0, "form": "The guest lies off the sites, 1.88 Å from the nearest."}, "B": {"energy, eV": 2.28, "form": "The guest is on a site of Si, 0.33 Å from its centre. An atom of Si (2.3 Å from the guest) lies off the sites, 2.17 Å from an atom of Si."}, "C": {"energy, eV": 2.38, "form": "The guest is on a site of Si, 0.23 Å from its centre. An atom of Si (2.2 Å from the guest) lies off the sites, 2.16 Å from an atom of Si."}}, "hops": [{"from": "A", "to": "B", "in which": "the guest moves 2.02 Å and an atom of Si moves 1.79 Å", "top, eV": 3.29}, {"from": "B", "to": "C", "in which": "an atom of Si moves 1.87 Å and an atom of Si moves 1.84 Å", "top, eV": 3.31}, {"from": "C", "to": "B", "in which": "an atom of Si moves 1.87 Å and an atom of Si moves 1.84 Å", "top, eV": 3.31}, {"from": "B", "to": "A", "in which": "the guest moves 2.02 Å and an atom of Si moves 1.79 Å", "top, eV": 3.29}]}, "run_times": ["r²SCAN relaxation of the perfect supercell, in our DFT code (120 atoms): 64 s on 16 vCPUs (AMD EPYC).", "r²SCAN single points at the full cutoff, on the fine mesh with a search for lower electronic states, and on the coarse mesh, in our DFT code, 7 runs (120 to 121 atoms): 33 to 46 s each on one H100.", "single points in PBEsol, RPBE, optB86b-vdW, in our DFT code, 2 runs (120 to 121 atoms): 11 to 32 s each on one H100.", "relaxations of a reference crystal or molecule in each functional, in our DFT code, 8 runs (1 to 8 atoms): 8 to 103 s each on 8 vCPUs (AMD EPYC, AMD EPYC 9755).", "a search for forms and paths with the learned potential PET-OMat-S 1.0, which only proposes structures (121 atoms): 1,703 s on 8 vCPUs (AMD EPYC).", "a stretch of the search for the lowest path, which is many r²SCAN relaxations and elastic bands, in our DFT code, 2 runs (121 atoms): 392 to 442 s each on one H100.", "a search for forms and paths with the learned potential PET-MAD-S 1.6, which only proposes structures (121 atoms): 4,337 s on 8 vCPUs (AMD EPYC)."]}